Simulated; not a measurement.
{"formula": "Ba5SiSb2", "space_group": "Pnma", "property": "Bader charges", "method": {"name": "r²SCAN+rVV10, with Bader's analysis of the density", "program": "our DFT code", "known_error": "In our tests on over 100 crystals, our DFT code's and VASP's mean charges of an element differed by 0.01 e in the median, and by about 0.3 e at most, in perchlorates, where our DFT code's match a calculation with all the electrons."}, "notes": ["Sites are numbered by element in the order of the structure's list, and are given only where an element's atoms differ by 0.05 e or more.", "A Bader charge is not an oxidation state: in a salt it's usually smaller, and in an alloy it also counts how the atoms share the space.", "Our own script averages the atoms' charges, and gives any maximum of the density on a bond between two like atoms of a non-metal or metalloid to those atoms.", "The values leave out spin–orbit coupling.", "The remaining notes are on the crystal's structure and ground state.", "Without spin–orbit coupling, a narrow gap in r²SCAN+rVV10 of a compound of Sb, Te, Hg or Tl can be too wide as well as too narrow."], "structure": {"cell": {"a": 14.007, "b": 10.414, "c": 8.885}, "sites": [["Ba", "4c", -0.0003, 0.25, 0.0568], ["Ba", "4c", 0.2011, 0.25, 0.6501], ["Ba", "4c", 0.2835, 0.25, 0.1716], ["Ba", "8d", 0.0756, 0.5263, 0.3179], ["Si", "4c", 0.0116, 0.25, 0.4403], ["Sb", "8d", 0.1685, 0.0057, 0.9382]], "relaxed_in": "r²SCAN+rVV10", "starting_structure": "a guess, made by putting other elements into another crystal's structure, and relaxing or resizing it with learned potentials"}, "values": {"mean_charges_e": {"Ba": 1.17, "Si": -2.06, "Sb": -1.9}, "charges_of_unlike_sites_e": {"Ba1": 1.15, "Ba2": 1.21, "Ba3": 1.23, "Ba4": 1.14}, "mean_basin_volumes_Å3": {"Ba": 32.4, "Si": 47.9, "Sb": 57.0}}, "ground_state": {"method": "r²SCAN+rVV10", "program": "our DFT code", "energy_above_hull_meV_per_atom": 0, "magnetic_order": "none"}, "run_times": {"this_property": ["Our DFT code, r²SCAN+rVV10 single point with Bader charges (32 atoms, 36 k-points): 40 s on 16 vCPUs (AMD EPYC)."]}}